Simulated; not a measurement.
{"series": "Thermal ALD from Ti(N(CH3)2)2Cl2 and AlH(CH3)2", "what_changes": "the film or its face", "about": "These values are gathered from the members' own records, and the series may have further members that aren't given here. A pair of members is compared in the methods that have both. The methods disagree on it if two put it in opposite orders, each by more than any stated margin, and it's otherwise too close to tell if one is within that margin. Signs are counted likewise. A percentage is null where the mean size is within the margin. Agreement between methods doesn't show that they're right.", "quantities": [{"quantity": "the lowest temperature at which the precursor by itself goes on depositing its metal, or a carbide, nitride, oxide or phosphide of it, in K", "methods_and_checks": ["Our own mean-field simulations of thermal ALD on one face of the film, every 25 °C from 50 to 650 °C, with rate constants from plane-wave DFT: rev-vdW-DF2's structures and vibrations, and each functional's single points. Doses are 10 Pa of the precursor for 2 s and 100 Pa of each co-reactant for 10 s. optB88-vdW is close kin to rev-vdW-DF2, and RPBE has no dispersion, which can give a molecule a false barrier to landing. The model has only the film's own surface and buries free carbon only where a quantity says so, so it can miss the decomposition that ends a real window. It assumes that by-products never return, so that an uphill cycle can run, that a dose of Si or B limits itself, and that just one layer of a compound film can react in a cycle, and mixes freely. It also assumes that H and a co-reactant's own species don't crowd the precursor's, though in DFT's layers they do. Many windows rest on that, so a note gives rev-vdW-DF2's value with shared crowding where it differs. Each cycle has its own list of steps, whose choice can change a carbon-bearing precursor's growth hundreds of times, and decide whether there is any. A full layer can jam, since a step's products need their whole size in it, which can give a false lack of growth. Growth can be very sensitive to those sizes: making one residue 7% smaller cut one cycle's a hundredfold, and giving fragments that differ only in H their own sizes, in place of one, moved some onsets by over 200 K, in several functionals alike. Growth counts as the film's where it's near its composition, the precursor doesn't go on depositing with its residues, and no one foreign solid stays favoured, with over one atom a nm² of its foreign elements on the face, through all the doses (in unlimited growth, the precursor's) of the last cycle, or of most of the last ones where they swing. One usually is after some dose, so a real film may be impure. Growth doesn't count as self-limited where a longer dose of the precursor, or of a co-reactant with Al or Zn, was found to raise the deposit steeply, to several layers. All four functionals put every checked deposition from a halide, a carbonyl or RuO4 too far uphill, by about half of its enthalpy's mean size, so a lack of growth, or etching, may be false even where they agree. This model missed our pass mark against published processes (70% of each outcome right, and temperatures within 50 K, better than guessing their median and 75% in order). So did an earlier version, whose cases guided its changes. It ran at its own doses, on flat faces, and is fitted to no case, but wasn't built blind to any. Growth counted, self-limited or not, at any temperature that the paper tried, unless one foreign solid stayed favoured. The figures are rev-vdW-DF2's. Its new cases are too few for a pass. Of 6 processes that grew the metal, it grew it in 3, but all of those are just old cases with one more dose. In 6 that grew an oxide or a nitride, it grew no metal, but nothing else either. For 7 precursors, its temperatures of decomposition were a mean 219 K from the published ones (42% of the absolute temperature; +162 K with its sign), or 120 K (23%; +40 K) if their carbon can become graphite, against 85 K for guessing their median. Many of the published ones are only upper bounds, and one is disputed. On the old cases, which are no test of the changes, it grew the metal in 19 of the 24 that did (RPBE in 4, and rev-vdW-DF2 in 2 if every adsorbate crowds every other), and wrongly in 3 of the 11 that didn't. It was off by 78 K (16%; +58 K) in 18 lowest reported temperatures of growth, against 47 K for guessing, and by 267 K (50%; +255 K) in 8 of decomposition, or 126 K (24%; +37 K) with graphite, against 86 K. Temperatures outside 50 to 650 °C count as those ends, and without graphite 9 of the 15 precursors didn't decompose below 650 °C. Most of the processes that grew the metal burn the ligands of Ru, Rh or Ir, and none confirms the model's growth from a chloride, or of a silicide or an aluminide. The model also missed our pass mark on published processes for Co, Cu, Ni, Pt, W and four nitrides, with no silicide or aluminide among them. They were listed beforehand, but the model was then changed after runs on closely related cycles, and a few weren't calculated. In rev-vdW-DF2 it grew the metal in 13 of 15 that did (7 if every adsorbate crowds every other, and 4 in RPBE), though two of those were only a Cu precursor's own decomposition. The count stayed at 13 until more of nitrogen's steps were added, which made it 14, but that came after these results had been seen, so the gain is no test. It grew the metal in just 2 of 12 more that had been set aside as poorer tests. It grew a conducting nitride in 2 of 10 that did, and only from 450 °C. Of 28 that gave an oxide, another nitride or nothing, it wrongly grew the conductor in 11 (4 with that crowding), and nothing in 14. With O₂ or O₃ as the only co-reactant, all 12 processes of Co, Cu, Ni and W really gave oxides, but it gave the metal in 7. It was off by a mean 122 K (23% of the absolute temperature; +89 K with its sign) in 11 lowest reported temperatures of growth, most of all on the nitrides, against 79 K for guessing their median. In 11 temperatures of decomposition, many only bounds and none on Cu or Ni, it was off by 264 K (51%; +264 K), or 135 K (26%; +84 K) with graphite, against 66 K. Those figures count as 650 °C the 2 that didn't grow below that, and the 7 that didn't decompose (1 with graphite)."], "members": [{"member": "Al₃Ti(110)", "note": "No temperature can be given in RPBE. Any metal from the precursor by itself grows at this compound face's rates, though it would soon cover the face, so such growth may be false. The precursor's carbon has no sink in the model's main runs, so any that stays shuts the face, and limits the growth by assumption. A lack of deposition by the precursor alone, or a window's upper end, is therefore no sign that it's stable. In the other limit, if its carbon can also become graphite with no barrier, which may be too easy, the precursor alone first goes on depositing at 300 °C in rev-vdW-DF2. Only bare C atoms and chains become graphite, so any other fragments can jam the face, and delay that by over 100 K. Near or below the simulated amounts of C* and N*, DFT's layers rebuild the face or react, so their saturation is unsure, and a real face may go on reacting.", "rev-vdW-DF2": 598.0, "r²SCAN+rVV10": 623.0, "optB88-vdW": 598.0}, {"member": "γ-TiAl(110)", "note": "No temperature can be given in r²SCAN+rVV10 and RPBE. With shared crowding, 648 K. Any metal from the precursor by itself grows at this compound face's rates, though it would soon cover the face, so such growth may be false. The precursor's carbon has no sink in the model's main runs, so any that stays shuts the face, and limits the growth by assumption. A lack of deposition by the precursor alone, or a window's upper end, is therefore no sign that it's stable. In the other limit, if its carbon can also become graphite with no barrier, which may be too easy, the precursor alone first goes on depositing at 400 °C in rev-vdW-DF2. Only bare C atoms and chains become graphite, so any other fragments can jam the face, and delay that by over 100 K. Near or below the simulated amounts of C* and N*, DFT's layers rebuild the face or react, so their saturation is unsure, and a real face may go on reacting.", "rev-vdW-DF2": 873.0, "optB88-vdW": 773.0}], "agreement": {"margin": 25.0, "all methods": {"on_each_member's_sign": {"agree": 2, "disagree": 0}, "on_each_pair's_order": {"agree": 1, "disagree": 0}}, "optB88-vdW against rev-vdW-DF2": {"on_each_member's_sign": {"agree": 2, "disagree": 0}, "on_each_pair's_order": {"agree": 1, "disagree": 0}, "mean_difference": -50.0, "mean_absolute_difference_as_percent_of_the_mean_size": 6.8, "mean_absolute_difference_in_changes_between_members_as_percent_of_their_mean_size": 36.4}}}, {"quantity": "the lowest temperature at which one dose of the precursor by itself leaves a C atom a nm² in broken ligands, in K", "methods_and_checks": ["Our own mean-field simulations of thermal ALD on one face of the film, every 25 °C from 50 to 650 °C, with rate constants from plane-wave DFT: rev-vdW-DF2's structures and vibrations, and each functional's single points. Doses are 10 Pa of the precursor for 2 s and 100 Pa of each co-reactant for 10 s. optB88-vdW is close kin to rev-vdW-DF2, and RPBE has no dispersion, which can give a molecule a false barrier to landing. The model has only the film's own surface and buries free carbon only where a quantity says so, so it can miss the decomposition that ends a real window. It assumes that by-products never return, so that an uphill cycle can run, that a dose of Si or B limits itself, and that just one layer of a compound film can react in a cycle, and mixes freely. It also assumes that H and a co-reactant's own species don't crowd the precursor's, though in DFT's layers they do. Many windows rest on that, so a note gives rev-vdW-DF2's value with shared crowding where it differs. Each cycle has its own list of steps, whose choice can change a carbon-bearing precursor's growth hundreds of times, and decide whether there is any. A full layer can jam, since a step's products need their whole size in it, which can give a false lack of growth. Growth can be very sensitive to those sizes: making one residue 7% smaller cut one cycle's a hundredfold, and giving fragments that differ only in H their own sizes, in place of one, moved some onsets by over 200 K, in several functionals alike. Growth counts as the film's where it's near its composition, the precursor doesn't go on depositing with its residues, and no one foreign solid stays favoured, with over one atom a nm² of its foreign elements on the face, through all the doses (in unlimited growth, the precursor's) of the last cycle, or of most of the last ones where they swing. One usually is after some dose, so a real film may be impure. Growth doesn't count as self-limited where a longer dose of the precursor, or of a co-reactant with Al or Zn, was found to raise the deposit steeply, to several layers. All four functionals put every checked deposition from a halide, a carbonyl or RuO4 too far uphill, by about half of its enthalpy's mean size, so a lack of growth, or etching, may be false even where they agree. This model missed our pass mark against published processes (70% of each outcome right, and temperatures within 50 K, better than guessing their median and 75% in order). So did an earlier version, whose cases guided its changes. It ran at its own doses, on flat faces, and is fitted to no case, but wasn't built blind to any. Growth counted, self-limited or not, at any temperature that the paper tried, unless one foreign solid stayed favoured. The figures are rev-vdW-DF2's. Its new cases are too few for a pass. Of 6 processes that grew the metal, it grew it in 3, but all of those are just old cases with one more dose. In 6 that grew an oxide or a nitride, it grew no metal, but nothing else either. For 7 precursors, its temperatures of decomposition were a mean 219 K from the published ones (42% of the absolute temperature; +162 K with its sign), or 120 K (23%; +40 K) if their carbon can become graphite, against 85 K for guessing their median. Many of the published ones are only upper bounds, and one is disputed. On the old cases, which are no test of the changes, it grew the metal in 19 of the 24 that did (RPBE in 4, and rev-vdW-DF2 in 2 if every adsorbate crowds every other), and wrongly in 3 of the 11 that didn't. It was off by 78 K (16%; +58 K) in 18 lowest reported temperatures of growth, against 47 K for guessing, and by 267 K (50%; +255 K) in 8 of decomposition, or 126 K (24%; +37 K) with graphite, against 86 K. Temperatures outside 50 to 650 °C count as those ends, and without graphite 9 of the 15 precursors didn't decompose below 650 °C. Most of the processes that grew the metal burn the ligands of Ru, Rh or Ir, and none confirms the model's growth from a chloride, or of a silicide or an aluminide. The model also missed our pass mark on published processes for Co, Cu, Ni, Pt, W and four nitrides, with no silicide or aluminide among them. They were listed beforehand, but the model was then changed after runs on closely related cycles, and a few weren't calculated. In rev-vdW-DF2 it grew the metal in 13 of 15 that did (7 if every adsorbate crowds every other, and 4 in RPBE), though two of those were only a Cu precursor's own decomposition. The count stayed at 13 until more of nitrogen's steps were added, which made it 14, but that came after these results had been seen, so the gain is no test. It grew the metal in just 2 of 12 more that had been set aside as poorer tests. It grew a conducting nitride in 2 of 10 that did, and only from 450 °C. Of 28 that gave an oxide, another nitride or nothing, it wrongly grew the conductor in 11 (4 with that crowding), and nothing in 14. With O₂ or O₃ as the only co-reactant, all 12 processes of Co, Cu, Ni and W really gave oxides, but it gave the metal in 7. It was off by a mean 122 K (23% of the absolute temperature; +89 K with its sign) in 11 lowest reported temperatures of growth, most of all on the nitrides, against 79 K for guessing their median. In 11 temperatures of decomposition, many only bounds and none on Cu or Ni, it was off by 264 K (51%; +264 K), or 135 K (26%; +84 K) with graphite, against 66 K. Those figures count as 650 °C the 2 that didn't grow below that, and the 7 that didn't decompose (1 with graphite)."], "members": [{"member": "Al₃Ti(110)", "note": "None up to 923 K in RPBE. Perhaps lower in rev-vdW-DF2, r²SCAN+rVV10 and optB88-vdW. With shared crowding, 398 K. Any metal from the precursor by itself grows at this compound face's rates, though it would soon cover the face, so such growth may be false. The precursor's carbon has no sink in the model's main runs, so any that stays shuts the face, and limits the growth by assumption. A lack of deposition by the precursor alone, or a window's upper end, is therefore no sign that it's stable. In the other limit, if its carbon can also become graphite with no barrier, which may be too easy, the precursor alone first goes on depositing at 300 °C in rev-vdW-DF2. Only bare C atoms and chains become graphite, so any other fragments can jam the face, and delay that by over 100 K. Near or below the simulated amounts of C* and N*, DFT's layers rebuild the face or react, so their saturation is unsure, and a real face may go on reacting.", "rev-vdW-DF2": 323.0, "r²SCAN+rVV10": 323.0, "optB88-vdW": 323.0}, {"member": "γ-TiAl(110)", "note": "None up to 923 K in RPBE. Perhaps lower in rev-vdW-DF2, r²SCAN+rVV10 and optB88-vdW. Any metal from the precursor by itself grows at this compound face's rates, though it would soon cover the face, so such growth may be false. The precursor's carbon has no sink in the model's main runs, so any that stays shuts the face, and limits the growth by assumption. A lack of deposition by the precursor alone, or a window's upper end, is therefore no sign that it's stable. In the other limit, if its carbon can also become graphite with no barrier, which may be too easy, the precursor alone first goes on depositing at 400 °C in rev-vdW-DF2. Only bare C atoms and chains become graphite, so any other fragments can jam the face, and delay that by over 100 K. Near or below the simulated amounts of C* and N*, DFT's layers rebuild the face or react, so their saturation is unsure, and a real face may go on reacting.", "rev-vdW-DF2": 323.0, "r²SCAN+rVV10": 323.0, "optB88-vdW": 323.0}], "agreement": {"margin": 25.0, "all methods": {"on_each_member's_sign": {"agree": 2, "disagree": 0}, "on_each_pair's_order": {"agree": 0, "disagree": 0, "too_close_to_tell": 1}}, "r²SCAN+rVV10 against rev-vdW-DF2": {"on_each_member's_sign": {"agree": 2, "disagree": 0}, "on_each_pair's_order": {"agree": 0, "disagree": 0, "too_close_to_tell": 1}, "mean_difference": 0.0, "mean_absolute_difference_as_percent_of_the_mean_size": 0.0, "mean_absolute_difference_in_changes_between_members_as_percent_of_their_mean_size": null}, "optB88-vdW against rev-vdW-DF2": {"on_each_member's_sign": {"agree": 2, "disagree": 0}, "on_each_pair's_order": {"agree": 0, "disagree": 0, "too_close_to_tell": 1}, "mean_difference": 0.0, "mean_absolute_difference_as_percent_of_the_mean_size": 0.0, "mean_absolute_difference_in_changes_between_members_as_percent_of_their_mean_size": null}}}, {"quantity": "the lowest temperature at which the precursor by itself goes on depositing if its carbon can also become graphite with no barrier, in K", "methods_and_checks": ["Our own mean-field simulations of thermal ALD on one face of the film, every 25 °C from 50 to 650 °C, with rate constants from plane-wave DFT: rev-vdW-DF2's structures and vibrations, and each functional's single points. Doses are 10 Pa of the precursor for 2 s and 100 Pa of each co-reactant for 10 s. optB88-vdW is close kin to rev-vdW-DF2, and RPBE has no dispersion, which can give a molecule a false barrier to landing. The model has only the film's own surface and buries free carbon only where a quantity says so, so it can miss the decomposition that ends a real window. It assumes that by-products never return, so that an uphill cycle can run, that a dose of Si or B limits itself, and that just one layer of a compound film can react in a cycle, and mixes freely. It also assumes that H and a co-reactant's own species don't crowd the precursor's, though in DFT's layers they do. Many windows rest on that, so a note gives rev-vdW-DF2's value with shared crowding where it differs. Each cycle has its own list of steps, whose choice can change a carbon-bearing precursor's growth hundreds of times, and decide whether there is any. A full layer can jam, since a step's products need their whole size in it, which can give a false lack of growth. Growth can be very sensitive to those sizes: making one residue 7% smaller cut one cycle's a hundredfold, and giving fragments that differ only in H their own sizes, in place of one, moved some onsets by over 200 K, in several functionals alike. Growth counts as the film's where it's near its composition, the precursor doesn't go on depositing with its residues, and no one foreign solid stays favoured, with over one atom a nm² of its foreign elements on the face, through all the doses (in unlimited growth, the precursor's) of the last cycle, or of most of the last ones where they swing. One usually is after some dose, so a real film may be impure. Growth doesn't count as self-limited where a longer dose of the precursor, or of a co-reactant with Al or Zn, was found to raise the deposit steeply, to several layers. All four functionals put every checked deposition from a halide, a carbonyl or RuO4 too far uphill, by about half of its enthalpy's mean size, so a lack of growth, or etching, may be false even where they agree. This model missed our pass mark against published processes (70% of each outcome right, and temperatures within 50 K, better than guessing their median and 75% in order). So did an earlier version, whose cases guided its changes. It ran at its own doses, on flat faces, and is fitted to no case, but wasn't built blind to any. Growth counted, self-limited or not, at any temperature that the paper tried, unless one foreign solid stayed favoured. The figures are rev-vdW-DF2's. Its new cases are too few for a pass. Of 6 processes that grew the metal, it grew it in 3, but all of those are just old cases with one more dose. In 6 that grew an oxide or a nitride, it grew no metal, but nothing else either. For 7 precursors, its temperatures of decomposition were a mean 219 K from the published ones (42% of the absolute temperature; +162 K with its sign), or 120 K (23%; +40 K) if their carbon can become graphite, against 85 K for guessing their median. Many of the published ones are only upper bounds, and one is disputed. On the old cases, which are no test of the changes, it grew the metal in 19 of the 24 that did (RPBE in 4, and rev-vdW-DF2 in 2 if every adsorbate crowds every other), and wrongly in 3 of the 11 that didn't. It was off by 78 K (16%; +58 K) in 18 lowest reported temperatures of growth, against 47 K for guessing, and by 267 K (50%; +255 K) in 8 of decomposition, or 126 K (24%; +37 K) with graphite, against 86 K. Temperatures outside 50 to 650 °C count as those ends, and without graphite 9 of the 15 precursors didn't decompose below 650 °C. Most of the processes that grew the metal burn the ligands of Ru, Rh or Ir, and none confirms the model's growth from a chloride, or of a silicide or an aluminide. The model also missed our pass mark on published processes for Co, Cu, Ni, Pt, W and four nitrides, with no silicide or aluminide among them. They were listed beforehand, but the model was then changed after runs on closely related cycles, and a few weren't calculated. In rev-vdW-DF2 it grew the metal in 13 of 15 that did (7 if every adsorbate crowds every other, and 4 in RPBE), though two of those were only a Cu precursor's own decomposition. The count stayed at 13 until more of nitrogen's steps were added, which made it 14, but that came after these results had been seen, so the gain is no test. It grew the metal in just 2 of 12 more that had been set aside as poorer tests. It grew a conducting nitride in 2 of 10 that did, and only from 450 °C. Of 28 that gave an oxide, another nitride or nothing, it wrongly grew the conductor in 11 (4 with that crowding), and nothing in 14. With O₂ or O₃ as the only co-reactant, all 12 processes of Co, Cu, Ni and W really gave oxides, but it gave the metal in 7. It was off by a mean 122 K (23% of the absolute temperature; +89 K with its sign) in 11 lowest reported temperatures of growth, most of all on the nitrides, against 79 K for guessing their median. In 11 temperatures of decomposition, many only bounds and none on Cu or Ni, it was off by 264 K (51%; +264 K), or 135 K (26%; +84 K) with graphite, against 66 K. Those figures count as 650 °C the 2 that didn't grow below that, and the 7 that didn't decompose (1 with graphite)."], "members": [{"member": "Al₃Ti(110)", "note": "No temperature can be given in RPBE. Any metal from the precursor by itself grows at this compound face's rates, though it would soon cover the face, so such growth may be false. The precursor's carbon has no sink in the model's main runs, so any that stays shuts the face, and limits the growth by assumption. A lack of deposition by the precursor alone, or a window's upper end, is therefore no sign that it's stable. In the other limit, if its carbon can also become graphite with no barrier, which may be too easy, the precursor alone first goes on depositing at 300 °C in rev-vdW-DF2. Only bare C atoms and chains become graphite, so any other fragments can jam the face, and delay that by over 100 K. Near or below the simulated amounts of C* and N*, DFT's layers rebuild the face or react, so their saturation is unsure, and a real face may go on reacting.", "rev-vdW-DF2": 573.0, "r²SCAN+rVV10": 598.0, "optB88-vdW": 573.0}, {"member": "γ-TiAl(110)", "note": "No temperature can be given in RPBE. With shared crowding, 623 K. Any metal from the precursor by itself grows at this compound face's rates, though it would soon cover the face, so such growth may be false. The precursor's carbon has no sink in the model's main runs, so any that stays shuts the face, and limits the growth by assumption. A lack of deposition by the precursor alone, or a window's upper end, is therefore no sign that it's stable. In the other limit, if its carbon can also become graphite with no barrier, which may be too easy, the precursor alone first goes on depositing at 400 °C in rev-vdW-DF2. Only bare C atoms and chains become graphite, so any other fragments can jam the face, and delay that by over 100 K. Near or below the simulated amounts of C* and N*, DFT's layers rebuild the face or react, so their saturation is unsure, and a real face may go on reacting.", "rev-vdW-DF2": 673.0, "r²SCAN+rVV10": 798.0, "optB88-vdW": 648.0}], "agreement": {"margin": 25.0, "all methods": {"on_each_member's_sign": {"agree": 2, "disagree": 0}, "on_each_pair's_order": {"agree": 1, "disagree": 0}}, "r²SCAN+rVV10 against rev-vdW-DF2": {"on_each_member's_sign": {"agree": 2, "disagree": 0}, "on_each_pair's_order": {"agree": 1, "disagree": 0}, "mean_difference": 75.0, "mean_absolute_difference_as_percent_of_the_mean_size": 12.0, "mean_absolute_difference_in_changes_between_members_as_percent_of_their_mean_size": 100.0}, "optB88-vdW against rev-vdW-DF2": {"on_each_member's_sign": {"agree": 2, "disagree": 0}, "on_each_pair's_order": {"agree": 1, "disagree": 0}, "mean_difference": -12.5, "mean_absolute_difference_as_percent_of_the_mean_size": 2.0, "mean_absolute_difference_in_changes_between_members_as_percent_of_their_mean_size": 25.0}}}, {"quantity": "the width of the film's window of self-limited growth up to 400 °C, in K (25 for each temperature in it)", "methods_and_checks": ["Our own mean-field simulations of thermal ALD on one face of the film, every 25 °C from 50 to 650 °C, with rate constants from plane-wave DFT: rev-vdW-DF2's structures and vibrations, and each functional's single points. Doses are 10 Pa of the precursor for 2 s and 100 Pa of each co-reactant for 10 s. optB88-vdW is close kin to rev-vdW-DF2, and RPBE has no dispersion, which can give a molecule a false barrier to landing. The model has only the film's own surface and buries free carbon only where a quantity says so, so it can miss the decomposition that ends a real window. It assumes that by-products never return, so that an uphill cycle can run, that a dose of Si or B limits itself, and that just one layer of a compound film can react in a cycle, and mixes freely. It also assumes that H and a co-reactant's own species don't crowd the precursor's, though in DFT's layers they do. Many windows rest on that, so a note gives rev-vdW-DF2's value with shared crowding where it differs. Each cycle has its own list of steps, whose choice can change a carbon-bearing precursor's growth hundreds of times, and decide whether there is any. A full layer can jam, since a step's products need their whole size in it, which can give a false lack of growth. Growth can be very sensitive to those sizes: making one residue 7% smaller cut one cycle's a hundredfold, and giving fragments that differ only in H their own sizes, in place of one, moved some onsets by over 200 K, in several functionals alike. Growth counts as the film's where it's near its composition, the precursor doesn't go on depositing with its residues, and no one foreign solid stays favoured, with over one atom a nm² of its foreign elements on the face, through all the doses (in unlimited growth, the precursor's) of the last cycle, or of most of the last ones where they swing. One usually is after some dose, so a real film may be impure. Growth doesn't count as self-limited where a longer dose of the precursor, or of a co-reactant with Al or Zn, was found to raise the deposit steeply, to several layers. All four functionals put every checked deposition from a halide, a carbonyl or RuO4 too far uphill, by about half of its enthalpy's mean size, so a lack of growth, or etching, may be false even where they agree. This model missed our pass mark against published processes (70% of each outcome right, and temperatures within 50 K, better than guessing their median and 75% in order). So did an earlier version, whose cases guided its changes. It ran at its own doses, on flat faces, and is fitted to no case, but wasn't built blind to any. Growth counted, self-limited or not, at any temperature that the paper tried, unless one foreign solid stayed favoured. The figures are rev-vdW-DF2's. Its new cases are too few for a pass. Of 6 processes that grew the metal, it grew it in 3, but all of those are just old cases with one more dose. In 6 that grew an oxide or a nitride, it grew no metal, but nothing else either. For 7 precursors, its temperatures of decomposition were a mean 219 K from the published ones (42% of the absolute temperature; +162 K with its sign), or 120 K (23%; +40 K) if their carbon can become graphite, against 85 K for guessing their median. Many of the published ones are only upper bounds, and one is disputed. On the old cases, which are no test of the changes, it grew the metal in 19 of the 24 that did (RPBE in 4, and rev-vdW-DF2 in 2 if every adsorbate crowds every other), and wrongly in 3 of the 11 that didn't. It was off by 78 K (16%; +58 K) in 18 lowest reported temperatures of growth, against 47 K for guessing, and by 267 K (50%; +255 K) in 8 of decomposition, or 126 K (24%; +37 K) with graphite, against 86 K. Temperatures outside 50 to 650 °C count as those ends, and without graphite 9 of the 15 precursors didn't decompose below 650 °C. Most of the processes that grew the metal burn the ligands of Ru, Rh or Ir, and none confirms the model's growth from a chloride, or of a silicide or an aluminide. The model also missed our pass mark on published processes for Co, Cu, Ni, Pt, W and four nitrides, with no silicide or aluminide among them. They were listed beforehand, but the model was then changed after runs on closely related cycles, and a few weren't calculated. In rev-vdW-DF2 it grew the metal in 13 of 15 that did (7 if every adsorbate crowds every other, and 4 in RPBE), though two of those were only a Cu precursor's own decomposition. The count stayed at 13 until more of nitrogen's steps were added, which made it 14, but that came after these results had been seen, so the gain is no test. It grew the metal in just 2 of 12 more that had been set aside as poorer tests. It grew a conducting nitride in 2 of 10 that did, and only from 450 °C. Of 28 that gave an oxide, another nitride or nothing, it wrongly grew the conductor in 11 (4 with that crowding), and nothing in 14. With O₂ or O₃ as the only co-reactant, all 12 processes of Co, Cu, Ni and W really gave oxides, but it gave the metal in 7. It was off by a mean 122 K (23% of the absolute temperature; +89 K with its sign) in 11 lowest reported temperatures of growth, most of all on the nitrides, against 79 K for guessing their median. In 11 temperatures of decomposition, many only bounds and none on Cu or Ni, it was off by 264 K (51%; +264 K), or 135 K (26%; +84 K) with graphite, against 66 K. Those figures count as 650 °C the 2 that didn't grow below that, and the 7 that didn't decompose (1 with graphite)."], "members": [{"member": "Al₃Ti(110)", "note": "Any metal from the precursor by itself grows at this compound face's rates, though it would soon cover the face, so such growth may be false. The precursor's carbon has no sink in the model's main runs, so any that stays shuts the face, and limits the growth by assumption. A lack of deposition by the precursor alone, or a window's upper end, is therefore no sign that it's stable. In the other limit, if its carbon can also become graphite with no barrier, which may be too easy, the precursor alone first goes on depositing at 300 °C in rev-vdW-DF2. Only bare C atoms and chains become graphite, so any other fragments can jam the face, and delay that by over 100 K. Near or below the simulated amounts of C* and N*, DFT's layers rebuild the face or react, so their saturation is unsure, and a real face may go on reacting.", "rev-vdW-DF2": 0.0, "r²SCAN+rVV10": 0.0, "optB88-vdW": 0.0, "RPBE": 0.0}, {"member": "γ-TiAl(110)", "note": "Any metal from the precursor by itself grows at this compound face's rates, though it would soon cover the face, so such growth may be false. The precursor's carbon has no sink in the model's main runs, so any that stays shuts the face, and limits the growth by assumption. A lack of deposition by the precursor alone, or a window's upper end, is therefore no sign that it's stable. In the other limit, if its carbon can also become graphite with no barrier, which may be too easy, the precursor alone first goes on depositing at 400 °C in rev-vdW-DF2. Only bare C atoms and chains become graphite, so any other fragments can jam the face, and delay that by over 100 K. No calculated solid limits how fast AlH3 can leave, so that volatility is assumed. Near or below the simulated amounts of C* and N*, DFT's layers rebuild the face or react, so their saturation is unsure, and a real face may go on reacting.", "rev-vdW-DF2": 0.0, "r²SCAN+rVV10": 0.0, "optB88-vdW": 0.0, "RPBE": 0.0}], "agreement": {"margin": 25.0, "all methods but RPBE": {"on_each_member's_sign": {"agree": 0, "disagree": 0, "too_close_to_tell": 2}, "on_each_pair's_order": {"agree": 0, "disagree": 0, "too_close_to_tell": 1}}, "all methods": {"on_each_member's_sign": {"agree": 0, "disagree": 0, "too_close_to_tell": 2}, "on_each_pair's_order": {"agree": 0, "disagree": 0, "too_close_to_tell": 1}}, "r²SCAN+rVV10 against rev-vdW-DF2": {"on_each_member's_sign": {"agree": 0, "disagree": 0, "too_close_to_tell": 2}, "on_each_pair's_order": {"agree": 0, "disagree": 0, "too_close_to_tell": 1}, "mean_difference": 0.0, "mean_absolute_difference_as_percent_of_the_mean_size": null, "mean_absolute_difference_in_changes_between_members_as_percent_of_their_mean_size": null}, "optB88-vdW against rev-vdW-DF2": {"on_each_member's_sign": {"agree": 0, "disagree": 0, "too_close_to_tell": 2}, "on_each_pair's_order": {"agree": 0, "disagree": 0, "too_close_to_tell": 1}, "mean_difference": 0.0, "mean_absolute_difference_as_percent_of_the_mean_size": null, "mean_absolute_difference_in_changes_between_members_as_percent_of_their_mean_size": null}, "RPBE against rev-vdW-DF2": {"on_each_member's_sign": {"agree": 0, "disagree": 0, "too_close_to_tell": 2}, "on_each_pair's_order": {"agree": 0, "disagree": 0, "too_close_to_tell": 1}, "mean_difference": 0.0, "mean_absolute_difference_as_percent_of_the_mean_size": null, "mean_absolute_difference_in_changes_between_members_as_percent_of_their_mean_size": null}}}]}